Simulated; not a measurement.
{"what": "One Ar atom of 25 eV hits bare Si(100), with buckled dimers (p(2×2)), along the normal, as an ion from a plasma would", "aimed_at": "a point 0.1 Å from the middle of the widest gap between the top atoms", "series": "Other records change one of the energy, the projectile, the angle, the aim and the surface.", "method": "Born–Oppenheimer dynamics on r²SCAN forces from plane-wave PAW DFT in VASP, at a cutoff of 400 eV, with the PAW files Si_GW, H_GW and Ar_GW, the Γ point, Gaussian smearing of 0.08 eV and no dipole correction. Our script moved the atoms by velocity Verlet, with a varying time step. The slab was relaxed in r²SCAN, to forces of 0.04 eV/Å, and starts at rest, with no thermal or zero-point motion. The Ar arrives as a neutral atom with 25 eV far from the surface, and stands for an ion that has been neutralised on its way in. The atoms at the slab's back are on weak springs, with friction and a mass of at least 16 daltons, so that they take up the shock as a deep solid would. Atoms over 6.1 Å to the side of the first contact have a weaker friction, which takes up what would have spread sideways, unless the projectile has touched them or they're off their sites. Spin-polarised states are tried as atoms come loose. They're also tried every 70 steps while a bond is broken. If a trial's state is lower, and the atom or group that gains the moment is loose, that gets the difference back as motion, having been pulled back by too high a state. Otherwise the difference is lost. Whatever comes clear of the slab is taken out of the cell, and its energy is corrected for the rest of its way by calculating it and the slab apart. The run ends 60 fs after the last atom had 1 eV or was on its way out, or at a limit of time or steps. It goes on for up to 510 fs after the hardest collision while a halogen, or a projectile heavier than He, is driven in and most of the energy is potential, since it may then rebound. If a bond has changed, an atom other than H is over 2 Å from its place, or the slab has gained or lost an atom, it's then relaxed with its back held, which is a sudden quench.", "surface": "The slab was cut from the bulk crystal, with 7 atomic layers and an H-capped back. The lowest 2 layers and their H are held. The p(2×2) buckling stands in for the real face's closely related c(4×2). For this impact it was repeated sideways, to 2 times the area and thickened by 2.7 Å of its crystal. The cell is Si₁₄₄H₃₂, over 236 Å², and 11.9 Å thick. Here only 64 atoms count as its back, and the rest are free.", "known_errors": "This is one trajectory, and no yield or mean. The first collision changes smoothly with the aim and the energy, but what leaves and what damage stays can change wholly with a shift of a few tenths of an Å, as a real surface's vibrations would bring. The surface is undamaged, where one under a plasma is soon disordered. The electrons stay in their ground state, so an ion's neutralisation energy and any heating of the electrons are left out. Along the part of its path that lies no more than 1 Å outside the slab, Lindhard and Scharff's formula puts the projectile's loss to them at 1.0 eV (4% of its energy), which is only a rough guide for so slow an atom. The usual cells' sizes and frictions were tested with the learned potential NEP89 and a ZBL repulsion, on 780 impacts of Ar at 25 to 75 eV on 13 surfaces, against cells of about 800 to 1,500 atoms, which for the amorphous ones were wider but no deeper. The projectile's fate was the same in 97%, and the energy that it kept differed by a mean 0.4% of the impact's. Where either cell lost an atom off its top, both lost as many in about 70%. The counts of broken bonds differed by 28% of their mean. This sort of impact hasn't been checked against measurements.", "doubts": ["Some of these results are doubtful; see the notes after them."], "depths": "Depths count down from the host's top, which is the highest atom of its own elements in the slab at rest, outside any loose molecule, and are negative above that. Bonds are judged by distance.", "first_atoms_near_the_line_of_flight_in_r²SCAN": [{"atom": "Si", "depth_Å": 1.45, "off_the_line_by_Å": 2.0, "bonded_to": "4 Si", "its_shortest_bond_Å": 2.33}, {"atom": "Si", "depth_Å": 2.67, "off_the_line_by_Å": 0.1, "bonded_to": "4 Si", "its_shortest_bond_Å": 2.38}, {"atom": "Si", "depth_Å": 4.08, "off_the_line_by_Å": 1.83, "bonded_to": "4 Si", "its_shortest_bond_Å": 2.37}, {"atom": "Si", "depth_Å": 6.91, "off_the_line_by_Å": 1.85, "bonded_to": "4 Si", "its_shortest_bond_Å": 2.34}], "outcome_in_r²SCAN": "The Ar is reflected, and keeps 0.78 eV (3.1% of its energy). Nothing else leaves within 700 fs. The impact reaches the slab's back, so the slab wasn't relaxed.", "the_trajectory_in_r²SCAN": {"fs": 700, "steps": 266, "the_projectile's_greatest_depth_Å": 2.93, "its_closest_approaches_Å": {"Si": 1.6}, "falls_to_a_lower_electronic_state": ["0.08 eV at 116 fs"], "what_came_clear": [{"what": "Ar", "through": "the top", "clear_after_fs": 682, "kinetic_energy_far_away_eV": 0.78, "degrees_from_the_normal": 4, "turned_by_degrees": 176, "cost_of_the_rest_of_its_way_when_taken_out_eV": 0.03}], "greatest_kinetic_energy_of_one_of_the_slab's_atoms_eV": {"Si": {"in_the_trajectory": 12.77, "from_a_head-on_collision_of_two_free_atoms": 24.24}}, "where_the_energy_is_at_the_end_eV": {"the_motion_of_all_that_left": 0.78, "the_motion_of_all_that_stayed": 2.48, "potential_energy": 8.2, "taken_up_by_friction": 13.78, "lost_in_changes_of_electronic_state": -0.01, "lost_by_the_total's_error": -0.23}, "some_steps": {"columns": ["fs", "the projectile's depth, Å", "its kinetic energy, eV", "its nearest atom, Å", "the slab's kinetic energy, eV", "the potential energy, eV"], "rows": [[1.2, -2.17, 25.03, "Si 3.79", 0.0, -0.02], [7.1, -1.52, 24.98, "Si 3.46", 0.0, 0.05], [13.0, -0.87, 24.68, "Si 3.06", 0.0, 0.38], [19.0, -0.22, 23.51, "Si 2.61", 0.02, 1.55], [25.3, 0.42, 19.93, "Si 2.27", 0.17, 5.0], [32.4, 1.06, 12.51, "Si 1.72", 1.62, 10.97], [36.0, 1.3, 7.1, "Si 1.60", 4.59, 13.47], [50.5, 1.71, 0.51, "Si 2.37", 14.87, 9.73], [214.5, 2.89, 0.09, "Si 2.90", 6.21, 14.71], [382.5, 1.62, 0.16, "Si 2.93", 4.29, 11.08], [547.5, -0.21, 0.58, "Si 3.03", 3.01, 9.34], [682.5, -2.75, 0.81, "Si 4.18", 2.48, 8.31]]}}, "the_hardest_collision": {"about": "The step with the greatest force on the projectile, before anything had left. Its potential energy counts from the slab at rest and the projectile far away, and is a single point in each method on r²SCAN's structures. ", "fs": 36.0, "depth_Å": 1.3, "nearest_atom": "Si", "distance_Å": 1.6, "r²SCAN_force_eV_per_Å": 27.0, "the_projectile's_kinetic_energy_eV": 7.1, "potential_energy_eV": {"r²SCAN": 13.47, "r²SCAN+rVV10": 13.29, "PBEsol": 12.56, "RPBE": 13.96}, "the_methods'_spread": "1.40 eV, which is 6% of the impact's energy"}, "starting_structure": {"about": "36 atoms at and beneath the first contact, relaxed in r²SCAN. All places are in Cartesian Å, with x and y from the aim, and z from the host's top. The line of flight crosses x = y = 0 at z = -0.01.", "cell": [[10.872, 10.872, 0.0], [-10.872, 10.872, 0.0], [0.0, 0.0, 25.9]], "r²SCAN_gap_on_these_k-points_eV": 0.43, "atoms": ["Si -3.27 0.42 0.00", "Si 2.17 -5.02 0.00", "Si 3.07 -0.48 -0.01", "Si 4.63 -2.05 -0.70", "Si -0.80 3.39 -0.71", "Si 0.61 -3.46 -0.71", "Si -4.83 1.98 -0.71", "Si -1.60 1.33 -1.43", "Si 3.83 -4.11 -1.43", "Si -4.18 -1.24 -1.43", "Si 1.26 4.20 -1.44", "Si 1.42 -1.40 -1.45", "Si 3.99 1.17 -1.45", "Si -1.45 -4.27 -1.45", "Si -4.01 4.04 -1.45", "Si -2.81 -2.75 -2.67", "Si -0.09 -0.04 -2.67", "Si 2.62 2.69 -2.68", "Si 2.63 -2.76 -2.98", "Si -2.80 2.68 -2.98", "Si 5.35 -0.04 -2.98", "Si -0.09 5.40 -2.98", "Si -0.09 -5.47 -2.98", "Si -5.53 -0.04 -2.98", "Si 1.25 1.34 -4.08", "Si -1.43 -1.42 -4.08", "Si 3.97 -1.37 -4.31", "Si -1.47 4.06 -4.31", "Si 1.29 -4.13 -4.31", "Si -4.15 1.30 -4.31", "Si 2.57 0.02 -5.55", "Si -0.07 2.66 -5.55", "Si -0.11 -2.74 -5.55", "Si -2.75 -0.09 -5.55", "Si -1.43 1.30 -6.90", "Si 1.25 -1.37 -6.91"]}, "notes_on_the_results": {"doubts": ["The run reached its limit of time at 700 fs, so more might yet have happened."]}, "run_times": ["r²SCAN relaxation in VASP (176 atoms): 1,310 s on 32 vCPUs (Intel Xeon).", "single points of a free atom or molecule in VASP, in several spin states (r²SCAN) (1 atoms): 32 s on 16 vCPUs (AMD EPYC).", "a leg of a r²SCAN trajectory in VASP, 6 runs (177 atoms): 2,656 to 7,524 s each on 32 vCPUs (AMD EPYC, Intel Xeon).", "single points in VASP (r²SCAN, r²SCAN+rVV10, PBEsol, RPBE), 2 runs (176 to 177 atoms): 286 to 456 s each on 32 vCPUs (AMD EPYC).", "single points of a free atom or molecule in VASP, in several spin states (r²SCAN, r²SCAN+rVV10, PBEsol, RPBE) (1 atoms): 54 s on 16 vCPUs (AMD EPYC).", "r²SCAN single point in VASP, with Bader's charges by critic2 (176 atoms): 283 s on 32 vCPUs (AMD EPYC)."]}